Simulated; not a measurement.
{"formula": "CoFeN2", "space_group": "R3m", "property": "plasma frequency and Fermi velocity", "method": {"name": "r²SCAN", "program": "The DFT code and BoltzTraP2 26.3.1", "known_error": "In our tests on 28 metals, its plasma frequencies missed the measured ones by 13% in the median and were mostly too high, most of all in the magnets Fe and FeSn, at 1.7 and 2.6 times the measured."}, "notes": ["BoltzTraP2 interpolated the bands from 660 irreducible k-points. The sums over the Fermi surface are at 300 K, without spin–orbit coupling, averaged over magnetic domains. The plasma frequency is Drude's, unscreened. All electrons are taken to have one mean free path λ, which isn't calculated. Correlations that make electrons heavier are left out.", "These are the figures of the magnetic order that is given, and can change much with that order.", "The remaining notes are on the crystal's structure and ground state.", "r²SCAN can give a metal moments that are too large, or that the real one lacks, and can choose the wrong order."], "caution": "The crystal's structure or ground state is in some doubt; see the notes after the results.", "values": {"plasma_frequency_eV": 2.66, "rms_fermi_velocity_1e5_m_per_s": 2.32, "resistivity_times_mean_free_path_1e-16_ohm_m2": 17.3, "lowest_plasma_frequency_eV": 2.57, "highest_plasma_frequency_eV": 2.83, "resistivity_times_mean_free_path_along_best_axis_1e-16_ohm_m2": 14.9, "resistivity_times_mean_free_path_along_worst_axis_1e-16_ohm_m2": 18.9}, "structure": {"cell": {"a": 3.073, "c": 15.015}, "sites": [["Co", "3a", 0, 0, 0], ["Fe", "3a", 0, 0, 0.4977], ["N", "3a", 0, 0, 0.3734], ["N", "3a", 0, 0, 0.8742]], "relaxed_in": "r²SCAN", "starting_structure": "a guess, made by putting other elements into another crystal's structure, and relaxing or resizing it with learned potentials"}, "ground_state": {"method": "r²SCAN", "program": "dft", "energy_above_hull_meV_per_atom": 139, "magnetic_order": "antiferromagnetic"}, "notes_on_the_results": {"notes": ["The plasma frequency is 2.57 eV in the ab plane and 2.83 along c, with a root mean square of 2.66. On their own k-mesh, these sums have 0.51 states per eV and atom at the Fermi level.", "The resistivity times λ is 18.9 × 10⁻¹⁶ Ω m² in the ab plane and 14.9 along c, with a harmonic mean of 17.3.", "The remaining notes are on the crystal's structure and ground state.", "In its magnetic order, a distortion strains the crystal by up to 2.3% and shifts atoms by up to 0.02 Å, which is averaged out in the structure that is given."]}, "run_times": {"this_property": ["r²SCAN single point with band energies, 3 runs (8 atoms, 1,008 k-points, spin-polarised): from 13 s (bands at 660 k-points) to 51 s (bands at 320 k-points) on 16 vCPUs, summing to 1.8 min.", "BoltzTraP2, band interpolation and Boltzmann transport, 2 runs (8 atoms, 10 bands): 6 s (241 irreducible k-points) and 6 s (660 irreducible k-points) on 4 vCPUs (AMD EPYC).", "Together these used 30 vCPU-minutes."]}}